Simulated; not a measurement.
{"reaction": "SiH2I2 + Al(N(CH3)2)3 → SiH2IN(CH3)2 + Al(N(CH3)2)2I", "what": "Exchange of ligands in the gas: I on Si changes places with N(CH3)2 on the Al of Al(N(CH3)2)3.", "about": "One reaction of two uncharged molecules in the gas. The first is a precursor for atomic layer or chemical vapour deposition, a fragment of one or the product of its earlier exchanges, and the other a co-reactant, etchant, by-product or radical that it may meet. Such reactions run where doses overlap, and are only analogues of those on a surface. The reaction was listed by rule, so the same pair may react faster in another way, and its molecules may never have been made. Each is taken as a monomer, though some, such as BH3 and many of Al's, dimerise. Formulas show which atoms are joined, and no multiple bonds.", "method": {"program": "PySCF 2.15.1, in Gaussian basis sets with density fitting. Elements beyond Kr have scalar-relativistic core potentials, and lighter ones no relativity.", "search": "The learned potential OrbMol-v2 searched each molecule's shapes, conformers and spins. It sought the path from random guesses with the bonds half made, and by drawing the free molecules together, and followed each saddle down on both sides. Isomers of one complex are taken to interconvert freely.", "structures": "The lowest few forms of each molecule and the lowest path's saddles were relaxed in ωB97X-D3(BJ), in def2-TZVP with def2-SVP on C and H. So were that path's intermediates, and the reactants' complex and the deepest one where the potential binds them by over 34 kJ/mol, in one whole spin. That functional also gave the harmonic vibrations (by finite differences), the dipoles, the Mayer bond orders and the Hirshfeld charges, whose free atoms are spherical, spin-restricted Hartree–Fock ones.", "energies": "Single points on those structures in def2-TZVPD, with no counterpoise correction. ωB97M-V is the main method, and each molecule has the spin that is lowest in it. Open shells are unrestricted, and so is a singlet saddle, pair's complex or molecule with a partly filled d shell, where ωB97X-D3(BJ) finds that lower. Those states were tested for stability only in that functional, from which the others start. The d⁰ molecules of Cr, Ru and Os were tested too, unless a doubt says otherwise, but are taken as open shells only where all four functionals prefer that by 8 kJ/mol or more, since exact exchange favours it. Other singlet molecules are restricted and untested. r²SCAN has no exact exchange, and usually puts barriers too low. Spin–orbit coupling is left out, but for the levels of free O, OH and halogen atoms, which are from separate first-order PBE0 runs in our DFT code.", "thermal_terms": "Ideal gases at 1 bar, of rigid rotors with unscaled harmonic vibrations, each in one conformer. The entropy of modes under about 100 cm⁻¹ is damped by Grimme's formula. All the methods share these terms.", "rates": "Transition-state theory from the free reactants over each saddle, with Eckart's tunnelling. That is in series with their meeting, as hard spheres 5 Å across, and with the products' parting, by detailed balance with such a meeting (or for a single product, with its falling apart at kT/h). They're forward rates, in the limit of high pressure, with any complex in a steady state. An error of 10 kJ/mol changes one eightfold at 300 °C. The shared entropies' error can be tenfold too, and isn't in the spread."}, "known_errors": ["Against measurements on small molecules, ωB97M-V missed three of our five marks. Its reaction enthalpies are off by 7 kJ/mol on average (8%) in 27 cases with no transition metal, which passed, and by 20 (24%) in 14 with one, which missed. Its 16 rates of abstraction are off threefold on average, which passed. Its 12 other rates are off twentyfold, and their changes between like cases by 106%, which missed. The worst are its only two of transition metals: Ti(NMe2)4 with NH3 is ten million times too slow, for no known reason, and Fe(CO)4 with H2, which changes spin, 20,000 times too fast. Its 20 activation energies are off by 7 kJ/mol (42%), which missed. In that order CCSD(T), which lacks that Ti case, is off by 6%, 16%, elevenfold, eightfold and 21%. Four more cases have no calculated rate. Nearly all the rates are of silanes and germanes, and none is of Mo, W, Ru, Rh or Ir, nor of an exchange between centres, a silylation, an addition to an oxo or a transfer of O.", "In 47 random cases with a rate, most of them small, a separate search from other random starts gave one over ten times higher in 1 (2%), by 300,000 times, and over ten times lower in 2.", "DFT refines only the potential's lowest saddle for a stage, unless that fails. "], "molecules": {"SiH2I2": {"spin": "singlet", "reacting_bonds": ["Si–I 2.41 Å, order 1.18"], "charges_e": ["Si +0.24"], "dipole_D": 0.84, "symmetry_number": 2}, "Al(N(CH3)2)3": {"spin": "singlet", "reacting_bonds": ["Al–N 1.78 Å, order 1.11"], "charges_e": ["Al +0.58"], "dipole_D": 0.0, "symmetry_number": 6}, "SiH2IN(CH3)2": {"spin": "singlet", "reacting_bonds": ["Si–N 1.70 Å, order 1.20"], "charges_e": ["Si +0.32"], "dipole_D": 2.3, "symmetry_number": 1}, "Al(N(CH3)2)2I": {"spin": "singlet", "reacting_bonds": ["Al–I 2.46 Å, order 1.13"], "charges_e": ["Al +0.52"], "dipole_D": 2.3, "symmetry_number": 2}}, "reaction_enthalpy_at_298_K_kJ_mol": {"ωB97M-V": -65.3, "PW6B95-D3(BJ)": -61.9, "PBE0-D3(BJ)": -64.5, "r²SCAN-D4": -62.6, "range": "3.4 kJ/mol, 5% of their mean size", "signs": "agree"}, "of_which_zero_point_kJ_mol": 3.2, "reaction_entropy_at_298_K_J_mol_K": 18.2, "ωB97M-V_reaction_free_energy_at_1_bar_kJ_mol": {"100 °C": -71.9, "200 °C": -73.3, "300 °C": -74.7, "400 °C": -76.0}, "paths": [{"whole_spin": "singlet", "tries": 280, "path": "The lowest found. A lower one may exist.", "stages": [{"saddle_between": "the reactants' complex and the products' complex, by descents in DFT", "imaginary_mode_cm-1": "31i", "enthalpy_over_the_free_reactants_at_298_K_kJ_mol": {"ωB97M-V": -7.7, "PW6B95-D3(BJ)": -14.2, "PBE0-D3(BJ)": -10.3, "r²SCAN-D4": 1.1, "range": "15.3 kJ/mol, 184% of their mean size", "signs": "too near zero to tell"}, "of_which_zero_point_kJ_mol": 2.1, "entropy_at_298_K_J_mol_K": -182.3, "parting": ["Si–I 2.44 Å, order 1.05", "Al–N 1.82 Å, order 0.97"], "forming": ["Si–N 3.01 Å, order 0.07", "Al–I 2.91 Å, order 0.33"], "charge_on_the_first_reactants_atoms_e": 0.18, "structure_Å": "I 0.00 0.00 0.00; Si -0.90 2.23 0.05; H -1.75 2.27 1.26; H -1.68 2.60 -1.13; I 0.81 3.90 0.55; Al 0.58 4.26 -2.33; C -0.21 1.71 -3.44; H -0.24 0.64 -3.16; H -1.24 2.09 -3.40; H 0.13 1.76 -4.49; N 0.65 2.45 -2.52; C 1.98 1.87 -2.49; H 2.56 2.27 -1.65; H 1.92 0.77 -2.34; H 2.56 2.04 -3.42; C 3.33 5.13 -1.97; H 3.61 5.97 -1.30; H 3.39 4.21 -1.37; H 4.12 5.07 -2.75; N 2.02 5.31 -2.53; C 1.92 6.55 -3.27; H 2.65 6.59 -4.11; H 2.11 7.44 -2.63; H 0.91 6.67 -3.71; C -1.09 6.40 -1.70; H -1.83 6.36 -0.87; H -1.39 7.22 -2.38; H -0.12 6.68 -1.26; N -0.99 5.13 -2.39; C -2.26 4.75 -2.97; H -3.04 4.59 -2.20; H -2.18 3.82 -3.56; H -2.64 5.53 -3.66"}], "lowest_complexes_found": [{"what": "the products' complex", "enthalpy_over_the_free_reactants_at_298_K_kJ_mol": {"ωB97M-V": -182.5, "PW6B95-D3(BJ)": -178.7, "PBE0-D3(BJ)": -183.1, "r²SCAN-D4": -169.3, "range": "13.8 kJ/mol, 8% of their mean size", "signs": "agree"}, "entropy_at_298_K_J_mol_K": -200.3, "parting": ["Si–I 4.27 Å, order 0.00", "Al–N 1.97 Å, order 0.65"], "forming": ["Si–N 1.84 Å, order 0.80", "Al–I 2.49 Å, order 1.16"], "other_bonds_between_the_two": ["Si–N 2.05 Å, order 0.54"], "charge_on_the_first_reactants_atoms_e": -0.28}]}], "rates": {"°C": [100, 200, 300, 400], "log10_rate_constant_cm3_per_molecule_and_s": {"ωB97M-V": [-15.0, -15.1, -15.2, -15.3], "PW6B95-D3(BJ)": [-14.1, -14.4, -14.6, -14.8], "PBE0-D3(BJ)": [-14.6, -14.9, -15.0, -15.1], "r²SCAN-D4": [-16.2, -16.1, -16.0, -16.0], "range": [2.1, 1.7, 1.4, 1.2]}, "ωB97M-V_log10_chance_per_collision": [-5.3, -5.5, -5.7, -5.7], "ωB97M-V_limited_at_300_°C_by": "a saddle", "ωB97M-V_tunnelling_factor_at_the_highest_saddle": [1.0, 1.0, 1.0, 1.0]}, "doubts": ["Some of these results are doubtful; see the notes after them."], "notes_on_the_results": {"doubts": ["Its highest saddle lies below the free reactants in electronic energy, where transition-state theory overstates the rate. No barrier was sought on the way into the complex before it."]}, "run_times": ["search over shapes, conformers and spins, with the learned potential OrbMol-v2, 3 runs (5 to 20 atoms): 13 to 65 s each on 4 vCPUs (AMD EPYC).", "ωB97X-D3(BJ) relaxations and vibrations, and single points in four functionals, in PySCF (5 atoms): 118 s on 4 vCPUs (AMD EPYC).", "search over shapes, conformers and spins, with the learned potential OrbMol-v2 (28 atoms): 123 s on 16 vCPUs (AMD EPYC).", "ωB97X-D3(BJ) relaxations and vibrations, and single points in four functionals, in PySCF (28 atoms): 1,302 s on 16 vCPUs (AMD EPYC).", "ωB97X-D3(BJ) relaxations and vibrations, and single points in four functionals, in PySCF, 2 runs (13 to 20 atoms): 322 to 1,324 s each on 8 vCPUs (AMD EPYC).", "search for a reaction's path, with the learned potential OrbMol-v2, 2 runs (33 atoms): 1,489 to 3,191 s each on 16 vCPUs (AMD EPYC, Intel Xeon).", "ωB97X-D3(BJ) saddle search and vibrations, and single points in four functionals, in PySCF (33 atoms): 15,965 s on 32 vCPUs (Intel Xeon).", "ωB97X-D3(BJ) relaxation of a complex, its vibrations, and single points in four functionals, in PySCF (33 atoms): 4,510 s on 32 vCPUs (Intel Xeon)."]}